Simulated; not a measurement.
{"formula": "Ba9Al4", "space_group": "I4/m", "property": "Bader charges", "method": {"name": "r²SCAN, with Bader's analysis of the density", "program": "our DFT code", "known_error": "In our tests on over 100 crystals, our DFT code's and VASP's mean charges of an element differed by 0.01 e in the median, and by about 0.3 e at most, in perchlorates, where our DFT code's match a calculation with all the electrons."}, "notes": ["Sites are numbered by element in the order of the structure's list, and are given only where an element's atoms differ by 0.05 e or more.", "A Bader charge is not an oxidation state: in a salt it's usually smaller, and in an alloy it also counts how the atoms share the space.", "Our own script averages the atoms' charges, and gives any maximum of the density on a bond between two like atoms of a non-metal or metalloid to those atoms."], "caution": "Some of these results are doubtful; see the notes after them.", "values": {"mean_charges_e": null}, "structure": {"cell": {"a": 13.881, "c": 5.917}, "sites": [["Ba", "2a", 0, 0, 0], ["Ba", "8h", 0.1163, 0.368, 0], ["Ba", "8h", 0.3116, 0.6098, 0], ["Al", "8h", 0.1008, 0.761, 0]], "relaxed_in": "r²SCAN", "starting_structure": "a guess, made by putting other elements into another crystal's structure, and relaxing or resizing it with learned potentials"}, "ground_state": {"method": "r²SCAN", "program": "our DFT code", "energy_above_hull_meV_per_atom": 51, "magnetic_order": "ferromagnetic", "kind_of_order_is_decided_in_this_method": false}, "notes_on_the_results": {"notes": ["A run for this analysis departs from the ground state's: a moment differs by 0.20 μB. So one of the two isn't converged, or they are in different states. For that reason its figures, which follow, don't count as the crystal's values.", "Bader charges, in e, as each element's mean: Ba +0.88 and Al −1.94.", "The density has maxima away from the nuclei, whose 0.16 electrons per formula unit belong to no atom.", "Where an element's atoms differ, their charges by site are: Ba1 +0.83, Ba2 +0.90 and Ba3 +0.88.", "The atoms' regions have mean volumes, in Å³, of: Ba 37.5 and Al 57.2.", "The remaining notes are on the crystal's structure and ground state.", "The magnetic order is undecided, since a rougher run with opposed spins, which are slight within the atomic spheres, ended near or below parallel spins and wasn't followed up. DFT often gives a metal weak moments that the real one lacks, so this one's may not be real."]}, "run_times": {"this_property": ["Our DFT code, r²SCAN single point with Bader charges (13 atoms, 160 k-points, spin-polarised): 50 s on 16 vCPUs (AMD EPYC)."]}}